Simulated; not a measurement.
{"series": "Pairs of O on a site of N with a defect on a site of N in wurtzite GaN, at the charge +1", "what_changes": "the partner", "about": "These values are gathered from the members' own records, and the series may have further members that aren't given here. A pair of members is compared in the methods that have both. The methods disagree on it if two put it in opposite orders, each by more than any stated margin, and it's otherwise too close to tell if one is within that margin. Signs are counted likewise. A percentage is null where the mean size is within the margin. Agreement between methods doesn't show that they're right.", "quantities": [{"quantity": "the relaxation volume with the Fermi level tied to the conduction band's edge, in Å³", "methods_and_checks": ["Plane-wave PAW DFT, from supercells' stresses, with each method on its own lattice. Against measurements, and as a share of their mean size, HSE06 missed the volumes of 12 dopants in Si, Ge, GaAs and diamond by 20% on average, the pressure shifts of 16 levels in Si, Ge, GaAs and InP by 19%, and the traceless dipoles of 6 defects in Si and diamond by 26%, with every clear sign right. Most of those levels' shifts are largely the band's own. No other host was checked, and so no oxide or nitride."], "members": [{"member": "F on a site of N", "HSE06": 12.2, "DD-r²SCAN": 11.6, "r²SCAN": 11.8}, {"member": "a vacancy of N", "HSE06": 5.4, "DD-r²SCAN": 4.9, "r²SCAN": 4.9}], "agreement": {"margin": 0.7, "all methods": {"on_each_member's_sign": {"agree": 2, "disagree": 0}, "on_each_pair's_order": {"agree": 1, "disagree": 0}}, "DD-r²SCAN against HSE06": {"on_each_member's_sign": {"agree": 2, "disagree": 0}, "on_each_pair's_order": {"agree": 1, "disagree": 0}, "mean_difference": -0.55, "mean_absolute_difference_as_percent_of_the_mean_size": 6.2, "mean_absolute_difference_in_changes_between_members_as_percent_of_their_mean_size": 1.5}, "r²SCAN against HSE06": {"on_each_member's_sign": {"agree": 2, "disagree": 0}, "on_each_pair's_order": {"agree": 1, "disagree": 0}, "mean_difference": -0.45, "mean_absolute_difference_as_percent_of_the_mean_size": 5.1, "mean_absolute_difference_in_changes_between_members_as_percent_of_their_mean_size": 1.5}}}]}